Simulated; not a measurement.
{"subject": "Diffusion of Ge along the Σ5 (310)[001] symmetric tilt boundary of Cu (fcc)", "series": ["Solutes and the host's own atoms diffusing along the Σ5 (310)[001] symmetric tilt boundary of Cu (fcc), in which the moving element changes", "Diffusion of Ge along grain boundaries of Cu (fcc), in which the boundary changes", "Diffusion of Ge along the Σ5 (310)[001] symmetric tilt boundary of metals, in which the host changes"], "method": "Plane-wave PAW r²SCAN in our DFT code, at a cutoff of 450 eV, with no spin–orbit coupling, zero-point energy, tunnelling or entropy. The periodic cell has 160 sites and one defect, 9.1 Å from its images. Its size is fixed, as are the atoms at its second boundary, 11.6 Å away. The perfect crystal's cell has 108 sites, and meshes that are about as dense. A learned potential proposed the defect's forms and the hops between them, some of several atoms at once, within about 4.5 Å of the boundary. An optimiser of ours then relaxed on r²SCAN's forces the forms that might be lowest, and the forms and saddles of the lowest routes, aiming at 0.03 eV/Å, on 4 k-points and with a Gaussian smearing of 0.25 eV. Those runs had no spin. It passed by those of the host's hops that the potential, corrected by the case's DFT results, put about 0.3 eV or more under their route's top. Each relaxed hop was traced from end to end, in steps that move no atom by more than about 1 Å, so a short one may have no points but its ends and its top. No frequencies were calculated. Each energy is a single point on 32 k-points, with a search for lower electronic states, extrapolated from a smearing of 0.15 eV. There the program solves a few k-points and interpolates to the rest, and the search's trials take a coarser mesh. The other methods are such single points on r²SCAN's deciding structures, on 32 k-points, scaled to their own volume of Cu: PBEsol (360 eV, lengths × 0.9964) and RPBE (360 eV, lengths × 1.0269). Lengths, charges and moments are r²SCAN's. A route is a chain of hops that carries Ge on without end, at least partly along the named direction, and its migration barrier is its highest point over that defect's lowest form. A guest and its vacancy or extra atom travel together, within about half the cell's width, so routes on which they part are left out. Each activation energy counts from the lowest state in its own cell, so where the boundary binds the mover it can have a higher one than the crystal and still carry more. An activation energy adds the cost of forming that defect from the lowest state of Ge in the same cell, with the host's atoms taken from or given to the perfect crystal.", "known_errors": "In random cases without a gap, a second search, twice as hard and on another potential, changed the easiest direction's value by 0.03 eV on average (2% of the mean value), and by over 0.1 eV in 4 of 32, and the other direction's by 0.02 eV on average (1% of the mean value), and by over 0.1 eV in 3 of 32. In tests, mostly of metals' grain boundaries, a new search in a cell of about twice the area changed the easiest direction's value by 0.15 eV on average (8% of the mean value), and by over 0.1 eV in 7 of 12, and the other direction's by 0.13 eV on average (6% of the mean value), and by over 0.1 eV in 3 of 11. One ordered boundary or interface at 0 K isn't a real one, which is more disordered and has many routes.", "lab_check": "This sort missed its lab check, of activation energies in metals. Differences between guests in one metal were off by 0.41 eV, or 148% of their measured size. Differences between metals' self-diffusion were off by 0.50 eV, or 54% of their measured size. Most guests' measurements are of the triple product, which includes segregation, and were compared with the route's top over the guest in the perfect crystal. The median of three of our higher-energy boundaries stood for a polycrystal. Each was taken in its easiest direction, though a real polycrystal needs the harder ones too.", "clean_boundary": {"method": "r²SCAN", "crystal": "fcc", "sigma": 5, "disorientation_deg": 36.87, "energy_J_m2": 0.972, "excess_volume_A": 0.33, "work_of_separation_J_m2": 2.82, "roomiest_hole_radius_A": 2.03, "roomiest_hole_radius_in_the_bulk_A": 1.79, "repeat_in_coincidence_cells": 1, "found_by": "A search of 1,189 trials on interatomic potentials, ranked by the learned PET-MAD, varied the grains' slide, the boundary's number of atoms and its repeat, at the crystal's composition. r²SCAN relaxed the lowest candidates, and this is the lowest of those that ended soundly, or the simplest that ties with it."}, "in_the_perfect_crystal": [{"defect": "Ge on a site", "searched": {"PET-MAD": {"starts": 5, "forms": 1}, "r²SCAN": {"forms": 1}}, "forms": [{"form": "A", "Ge": {"neighbours_A": {"Cu": [2.55, 2.55, 2.55, 2.55, 2.55, 2.55, 2.55, 2.55, 2.55, 2.55, 2.55, 2.55]}, "next_atom_beyond_those_A": 3.59, "Voronoi_volume_A3": 11.8, "from_the_nearest_Cu_site_A": 0.0, "Bader_charge_e": -0.04}, "over_the_lowest_form_eV": {"r²SCAN": 0.0}}], "lowest_form_over_the_lowest_state_of_Ge_here_eV": {"r²SCAN": 0.0, "PBEsol": 0.0, "RPBE": 0.0}}, {"defect": "Ge in place of Cu, with one Cu vacancy", "searched": {"PET-MAD": {"starts": 20, "forms": 6, "paths": 10}, "r²SCAN": {"forms": 1, "paths": 2, "further_tops_looked_at": 2}}, "forms": [{"form": "A", "Ge": {"neighbours_A": {"Cu": [2.5, 2.5, 2.5, 2.5, 2.54, 2.55, 2.58, 2.58, 2.58, 2.58, 2.6]}, "next_atom_beyond_those_A": 3.52, "Voronoi_volume_A3": 12.6, "from_the_nearest_Cu_site_A": 0.07, "Bader_charge_e": -0.03}, "emptiest_Cu_site_before_it_was_emptied": {"neighbours_A": {"Cu": [2.53, 2.53, 2.53, 2.53, 2.53, 2.53, 2.53, 2.53, 2.53, 2.53, 2.53, 2.53]}, "next_atom_beyond_those_A": 3.58, "Voronoi_volume_A3": 11.4}, "nearest_atom_to_that_site_now_A": 2.46, "Ge_to_that_A": 2.46, "over_the_lowest_form_eV": {"r²SCAN": 0.0}}], "lowest_form_over_the_lowest_state_of_Ge_here_eV": {"r²SCAN": 0.95, "PBEsol": 1.05, "RPBE": 0.84}, "main_hops": [{"hop": 1, "between_forms": ["A", "A"], "atoms_that_move_A": [["Ge", 2.38]], "Ge_at_the_top": {"neighbours_A": {"Cu": [2.33, 2.33, 2.33, 2.33, 2.75, 2.76, 2.76, 2.76]}, "next_atom_beyond_those_A": 3.33, "Voronoi_volume_A3": 14.6, "Bader_charge_e": 0.11}, "top_over_its_two_ends_eV": {"r²SCAN": [0.59, 0.59]}, "top_over_the_lowest_form_eV": {"r²SCAN": 0.59}}, {"hop": 2, "between_forms": ["A", "A"], "atoms_that_move_A": [["Cu", 2.5]], "Cu_at_the_top": {"neighbours_A": {"Cu": [2.32, 2.34, 2.35, 2.71, 2.71, 2.76, 2.76], "Ge": [2.34]}, "next_atom_beyond_those_A": 3.29, "Voronoi_volume_A3": 14.5, "Bader_charge_e": 0.08}, "top_over_its_two_ends_eV": {"r²SCAN": [0.8, 0.8]}, "top_over_the_lowest_form_eV": {"r²SCAN": 0.8}}], "lowest_route_in_any_direction": {"hops_in_a_repeat": 4, "repeat_A": 2.53, "highest_hop": 2, "migration_barrier_eV": {"r²SCAN": 0.8, "PBEsol": 0.82, "RPBE": 0.68}}}, {"defect": "Ge as an interstitial, or on a site beside an interstitial Cu atom", "not_calculated": "The learned potential put this defect's forms, and any routes that it found, over 1 eV above another's."}], "at_the_boundary": [{"defect": "Ge on a site", "searched": {"PET-MAD": {"starts": 25, "forms": 9}, "r²SCAN": {"forms": 2}}, "forms": [{"form": "A", "Ge": {"height_A": 1.13, "neighbours_A": {"Cu": [2.3, 2.45, 2.46, 2.46, 2.48, 2.55, 2.56, 2.56, 2.69, 2.7]}, "next_atom_beyond_those_A": 3.47, "Voronoi_volume_A3": 12.4, "from_the_nearest_Cu_site_A": 0.02, "Bader_charge_e": -0.05}, "over_the_lowest_form_eV": {"r²SCAN": 0.0}}, {"form": "B", "Ge": {"height_A": 0.0, "neighbours_A": {"Cu": [2.43, 2.43, 2.45, 2.45, 2.45, 2.45, 2.56, 2.56, 2.59, 2.59]}, "next_atom_beyond_those_A": 3.49, "Voronoi_volume_A3": 11.8, "from_the_nearest_Cu_site_A": 0.03, "Bader_charge_e": -0.11}, "over_the_lowest_form_eV": {"r²SCAN": 0.02}}], "lowest_form_over_the_lowest_state_of_Ge_here_eV": {"r²SCAN": 0.0, "PBEsol": 0.0, "RPBE": 0.0}}, {"defect": "Ge in place of Cu, with one Cu vacancy", "searched": {"PET-MAD": {"starts": 202, "forms": 169, "paths": 208}, "r²SCAN": {"forms": 15, "paths": 11, "further_tops_looked_at": 5}}, "forms": [{"form": "A", "Ge": {"height_A": 0.01, "neighbours_A": {"Cu": [2.4, 2.41, 2.42, 2.42, 2.43, 2.43, 2.51, 2.57, 2.57]}, "next_atom_beyond_those_A": 3.42, "Voronoi_volume_A3": 11.9, "from_the_nearest_Cu_site_A": 0.08, "Bader_charge_e": -0.14}, "emptiest_Cu_site_before_it_was_emptied": {"height_A": 1.15, "neighbours_A": {"Cu": [2.29, 2.42, 2.44, 2.44, 2.44, 2.51, 2.52, 2.52, 2.65, 2.65]}, "next_atom_beyond_those_A": 3.43, "Voronoi_volume_A3": 11.9}, "nearest_atom_to_that_site_now_A": 1.93, "Ge_to_that_A": 2.58, "over_the_lowest_form_eV": {"r²SCAN": 0.0}}, {"form": "B", "Ge": {"height_A": 0.78, "neighbours_A": {"Cu": [2.44, 2.54, 2.55, 2.56, 2.61, 2.62, 2.62, 2.63, 2.72]}, "next_atom_beyond_those_A": 3.43, "Voronoi_volume_A3": 15.0, "from_the_nearest_Cu_site_A": 0.37, "Bader_charge_e": -0.02}, "emptiest_Cu_site_before_it_was_emptied": {"height_A": 1.15, "neighbours_A": {"Cu": [2.29, 2.42, 2.44, 2.44, 2.44, 2.51, 2.52, 2.52, 2.65, 2.65]}, "next_atom_beyond_those_A": 3.43, "Voronoi_volume_A3": 11.9}, "nearest_atom_to_that_site_now_A": 1.93, "Ge_to_that_A": 1.93, "over_the_lowest_form_eV": {"r²SCAN": 0.08}}, {"form": "C", "Ge": {"height_A": 1.55, "neighbours_A": {"Cu": [2.39, 2.42, 2.48, 2.48, 2.53, 2.57, 2.59, 2.59, 2.62]}, "next_atom_beyond_those_A": 3.02, "Voronoi_volume_A3": 13.4, "from_the_nearest_Cu_site_A": 0.09, "Bader_charge_e": 0.01}, "emptiest_Cu_site_before_it_was_emptied": {"height_A": 1.15, "neighbours_A": {"Cu": [2.29, 2.42, 2.44, 2.44, 2.44, 2.51, 2.52, 2.52, 2.65, 2.65]}, "next_atom_beyond_those_A": 3.43, "Voronoi_volume_A3": 11.9}, "nearest_atom_to_that_site_now_A": 1.97, "Ge_to_that_A": 2.43, "over_the_lowest_form_eV": {"r²SCAN": 0.22}}, {"form": "D", "Ge": {"height_A": 0.12, "neighbours_A": {"Cu": [2.54, 2.54, 2.58, 2.61, 2.65, 2.72, 2.74, 2.78, 2.79, 2.94, 2.95, 2.96, 2.97]}, "next_atom_beyond_those_A": 3.59, "Voronoi_volume_A3": 14.5, "from_the_nearest_Cu_site_A": 0.12, "Bader_charge_e": -0.01}, "emptiest_Cu_site_before_it_was_emptied": {"height_A": 1.15, "neighbours_A": {"Cu": [2.29, 2.42, 2.44, 2.44, 2.44, 2.51, 2.52, 2.52, 2.65, 2.65]}, "next_atom_beyond_those_A": 3.43, "Voronoi_volume_A3": 11.9}, "nearest_atom_to_that_site_now_A": 1.97, "Ge_to_that_A": 2.59, "over_the_lowest_form_eV": {"r²SCAN": 0.28}}, {"form": "E", "Ge": {"height_A": 1.15, "neighbours_A": {"Cu": [2.3, 2.41, 2.44, 2.45, 2.47, 2.48, 2.56, 2.66, 2.79]}, "next_atom_beyond_those_A": 3.44, "Voronoi_volume_A3": 13.3, "from_the_nearest_Cu_site_A": 0.06, "Bader_charge_e": -0.03}, "emptiest_Cu_site_before_it_was_emptied": {"height_A": 1.56, "neighbours_A": {"Cu": [2.43, 2.43, 2.52, 2.52, 2.53, 2.53, 2.53, 2.55, 2.55, 2.56, 2.82, 3.13]}, "next_atom_beyond_those_A": 3.55, "Voronoi_volume_A3": 12.2}, "nearest_atom_to_that_site_now_A": 2.22, "Ge_to_that_A": 2.48, "over_the_lowest_form_eV": {"r²SCAN": 0.31}}, {"form": "F", "Ge": {"height_A": 1.13, "neighbours_A": {"Cu": [2.31, 2.44, 2.46, 2.46, 2.49, 2.54, 2.56, 2.59, 2.67]}, "next_atom_beyond_those_A": 3.46, "Voronoi_volume_A3": 13.9, "from_the_nearest_Cu_site_A": 0.05, "Bader_charge_e": -0.01}, "emptiest_Cu_site_before_it_was_emptied": {"height_A": 0.0, "neighbours_A": {"Cu": [2.56, 2.56, 2.65, 2.65, 2.65, 2.65, 2.82, 2.82, 2.83, 2.83, 2.83, 2.83, 2.89, 2.89]}, "next_atom_beyond_those_A": 3.58, "Voronoi_volume_A3": 14.1}, "nearest_atom_to_that_site_now_A": 2.47, "Ge_to_that_A": 2.62, "over_the_lowest_form_eV": {"r²SCAN": 0.51}}, {"form": "G", "Ge": {"height_A": 1.63, "neighbours_A": {"Cu": [2.42, 2.42, 2.44, 2.44, 2.48, 2.5, 2.5, 2.54, 2.55]}, "next_atom_beyond_those_A": 2.87, "Voronoi_volume_A3": 12.3, "from_the_nearest_Cu_site_A": 0.14, "Bader_charge_e": -0.02}, "emptiest_Cu_site_before_it_was_emptied": {"height_A": 2.71, "neighbours_A": {"Cu": [2.44, 2.44, 2.5, 2.51, 2.51, 2.52, 2.52, 2.54, 2.56, 2.56, 2.56, 2.89]}, "next_atom_beyond_those_A": 3.55, "Voronoi_volume_A3": 11.6}, "nearest_atom_to_that_site_now_A": 2.1, "Ge_to_that_A": 2.65, "over_the_lowest_form_eV": {"r²SCAN": 0.52}}], "lowest_form_over_the_lowest_state_of_Ge_here_eV": {"r²SCAN": 0.55, "PBEsol": 0.61, "RPBE": 0.47}, "main_hops": [{"hop": 1, "between_forms": ["E", "C"], "atoms_that_move_A": [["Ge", 2.39]], "Ge_at_the_top": {"height_A": 1.09, "neighbours_A": {"Cu": [2.32, 2.33, 2.4, 2.43, 2.57, 2.75, 2.76, 2.82]}, "next_atom_beyond_those_A": 3.03, "Voronoi_volume_A3": 14.4, "Bader_charge_e": 0.02}, "top_over_its_two_ends_eV": {"r²SCAN": [0.13, 0.21]}, "top_over_the_lowest_form_eV": {"r²SCAN": 0.43}}, {"hop": 2, "between_forms": ["G", "C"], "atoms_that_move_A": [["Cu", 2.05]], "Cu_at_the_top": {"height_A": 1.77, "neighbours_A": {"Cu": [2.31, 2.44, 2.48, 2.51, 2.74, 2.78, 2.79], "Ge": [2.4]}, "next_atom_beyond_those_A": 3.15, "Voronoi_volume_A3": 14.5, "Bader_charge_e": 0.03}, "top_over_its_two_ends_eV": {"r²SCAN": [0.17, 0.47]}, "top_over_the_lowest_form_eV": {"r²SCAN": 0.69}}, {"hop": 3, "between_forms": ["one that isn't listed", "one that isn't listed"], "atoms_that_move_A": [["Cu", 2.07]], "Cu_at_the_top": {"height_A": 0.97, "neighbours_A": {"Cu": [2.37, 2.39, 2.46, 2.49], "Ge": [2.44]}, "next_atom_beyond_those_A": 2.9, "Voronoi_volume_A3": 14.7, "Bader_charge_e": 0.06}, "top_over_the_lowest_form_eV": {"r²SCAN": 0.84}}, {"hop": 4, "between_forms": ["D", "F"], "atoms_that_move_A": [["Ge", 2.57]], "Ge_at_the_top": {"height_A": 0.74, "neighbours_A": {"Cu": [2.26, 2.33, 2.47, 2.49, 2.69, 2.76]}, "next_atom_beyond_those_A": 3.03, "Voronoi_volume_A3": 16.2, "Bader_charge_e": 0.11}, "top_over_its_two_ends_eV": {"r²SCAN": [0.58, 0.36]}, "top_over_the_lowest_form_eV": {"r²SCAN": 0.87}}], "lowest_route_along_[001]": {"hops_in_a_repeat": 6, "repeat_A": {"[001]": 3.58, "[1-30]": 0.0}, "highest_hop": 2, "migration_barrier_eV": {"r²SCAN": 0.69, "PBEsol": 0.68, "RPBE": 0.58}}, "lowest_route_along_[1-30]": {"hops_in_a_repeat": 13, "repeat_A": {"[001]": 0.0, "[1-30]": 5.65}, "highest_hop": 4, "migration_barrier_eV": {"r²SCAN": 0.87, "PBEsol": 0.87, "RPBE": 0.72}}}, {"defect": "Ge as an interstitial, or on a site beside an interstitial Cu atom", "searched": {"PET-MAD": {"starts": 146, "forms": 39, "paths": 254}, "r²SCAN": {"forms": 12, "paths": 13, "further_tops_looked_at": 4}}, "forms": [{"form": "A", "Ge": {"height_A": 1.14, "neighbours_A": {"Cu": [2.32, 2.42, 2.46, 2.48, 2.5, 2.5, 2.56, 2.57, 2.67, 2.7]}, "next_atom_beyond_those_A": 3.36, "Voronoi_volume_A3": 12.4, "from_the_nearest_Cu_site_A": 0.07, "Bader_charge_e": -0.04}, "Cu_atom_farthest_off_a_site": {"height_A": 0.01, "neighbours_A": {"Cu": [2.3, 2.31, 2.31, 2.34, 2.34, 2.35, 2.35, 2.5, 2.52, 2.76, 2.8]}, "next_atom_beyond_those_A": 3.7, "Voronoi_volume_A3": 10.2, "from_the_nearest_Cu_site_A": 1.96}, "Ge_to_that_A": 5.47, "host_atoms_well_off_their_sites": 1, "over_the_lowest_form_eV": {"r²SCAN": 0.0}}, {"form": "B", "Ge": {"height_A": 0.01, "neighbours_A": {"Cu": [2.43, 2.43, 2.46, 2.46, 2.46, 2.48, 2.48, 2.51, 2.51, 2.58]}, "next_atom_beyond_those_A": 3.48, "Voronoi_volume_A3": 11.7, "from_the_nearest_Cu_site_A": 0.08, "Bader_charge_e": -0.09}, "Cu_atom_farthest_off_a_site": {"height_A": 0.01, "neighbours_A": {"Cu": [2.3, 2.31, 2.31, 2.34, 2.34, 2.34, 2.35, 2.51, 2.52, 2.77, 2.8]}, "next_atom_beyond_those_A": 3.73, "Voronoi_volume_A3": 10.2, "from_the_nearest_Cu_site_A": 1.97}, "Ge_to_that_A": 4.28, "host_atoms_well_off_their_sites": 1, "over_the_lowest_form_eV": {"r²SCAN": 0.02}}, {"form": "C", "Ge": {"height_A": 1.13, "neighbours_A": {"Cu": [2.34, 2.36, 2.36, 2.42, 2.44, 2.55, 2.58, 2.59, 2.6]}, "next_atom_beyond_those_A": 3.02, "Voronoi_volume_A3": 12.2, "from_the_nearest_Cu_site_A": 0.32, "Bader_charge_e": -0.0}, "Cu_atom_farthest_off_a_site": {"height_A": 0.11, "neighbours_A": {"Cu": [2.3, 2.33, 2.34, 2.34, 2.36, 2.37, 2.53, 2.54, 2.64, 2.94], "Ge": [2.36]}, "next_atom_beyond_those_A": 3.72, "Voronoi_volume_A3": 10.4, "from_the_nearest_Cu_site_A": 1.95}, "Ge_to_that_A": 2.36, "host_atoms_well_off_their_sites": 1, "over_the_lowest_form_eV": {"r²SCAN": 0.1}}, {"form": "D", "Ge": {"height_A": 0.05, "neighbours_A": {"Cu": [2.32, 2.33, 2.35, 2.35, 2.36, 2.37, 2.37, 2.55, 2.55, 2.75, 2.9]}, "next_atom_beyond_those_A": 3.78, "Voronoi_volume_A3": 10.6, "from_the_nearest_Cu_site_A": 1.96, "Bader_charge_e": -0.05}, "over_the_lowest_form_eV": {"r²SCAN": 0.23}}, {"form": "E", "Ge": {"height_A": 1.24, "neighbours_A": {"Cu": [2.4, 2.49, 2.5, 2.52, 2.53, 2.58, 2.58, 2.64, 2.89]}, "next_atom_beyond_those_A": 3.18, "Voronoi_volume_A3": 14.0, "from_the_nearest_Cu_site_A": 1.28, "Bader_charge_e": 0.02}, "Cu_atom_farthest_off_a_site": {"height_A": 0.35, "neighbours_A": {"Cu": [2.28, 2.34, 2.39, 2.43, 2.44, 2.45, 2.47, 2.54, 2.6], "Ge": [2.53]}, "next_atom_beyond_those_A": 3.24, "Voronoi_volume_A3": 11.3, "from_the_nearest_Cu_site_A": 1.88}, "Ge_to_that_A": 2.53, "host_atoms_well_off_their_sites": 3, "over_the_lowest_form_eV": {"r²SCAN": 0.63}}], "lowest_form_over_the_lowest_state_of_Ge_here_eV": {"r²SCAN": 0.33, "PBEsol": 0.32, "RPBE": 0.29}, "main_hops": [{"hop": 1, "between_forms": ["C", "D"], "atoms_that_move_A": [["Cu", 1.99], ["Ge", 1.94]], "Ge_at_the_top": {"height_A": 0.44, "neighbours_A": {"Cu": [2.31, 2.33, 2.35, 2.42, 2.43, 2.5, 2.53, 2.57, 2.66, 2.89]}, "next_atom_beyond_those_A": 3.04, "Voronoi_volume_A3": 11.7, "Bader_charge_e": -0.01}, "top_over_its_two_ends_eV": {"r²SCAN": [0.31, 0.18]}, "top_over_the_lowest_form_eV": {"r²SCAN": 0.41}}, {"hop": 2, "between_forms": ["C", "C"], "atoms_that_move_A": [["Cu", 2.16], ["Cu", 2.16]], "Cu_at_the_top": {"height_A": 0.51, "neighbours_A": {"Cu": [2.31, 2.37, 2.41, 2.44, 2.5, 2.54, 2.6, 2.79], "Ge": [2.31]}, "next_atom_beyond_those_A": 2.89, "Voronoi_volume_A3": 11.9, "Bader_charge_e": -0.05}, "top_over_its_two_ends_eV": {"r²SCAN": [0.41, 0.41]}, "top_over_the_lowest_form_eV": {"r²SCAN": 0.51}}, {"hop": 3, "between_forms": ["one that isn't listed", "one that isn't listed"], "atoms_that_move_A": [["Cu", 1.39], ["Ge", 1.26], ["Cu", 1.24], ["Cu", 0.83]], "Ge_at_the_top": {"height_A": 1.16, "neighbours_A": {"Cu": [2.38, 2.41, 2.42, 2.45, 2.46, 2.53, 2.71, 2.73, 2.9, 2.91]}, "next_atom_beyond_those_A": 3.05, "Voronoi_volume_A3": 12.8, "Bader_charge_e": 0.03}, "top_over_the_lowest_form_eV": {"r²SCAN": 0.73}}, {"hop": 4, "between_forms": ["one that isn't listed", "D"], "atoms_that_move_A": [["Cu", 1.39], ["Cu", 1.26], ["Cu", 1.22], ["Ge", 0.84]], "Ge_at_the_top": {"height_A": 0.64, "neighbours_A": {"Cu": [2.35, 2.39, 2.42, 2.44, 2.5, 2.52, 2.55, 2.55, 2.57, 2.72]}, "next_atom_beyond_those_A": 3.11, "Voronoi_volume_A3": 12.0, "Bader_charge_e": -0.01}, "top_over_the_lowest_form_eV": {"r²SCAN": 0.74}}, {"hop": 5, "between_forms": ["E", "one that isn't listed"], "atoms_that_move_A": [["Cu", 1.87], ["Cu", 1.86], ["Cu", 1.69], ["Ge", 1.3]], "Ge_at_the_top": {"height_A": 1.24, "neighbours_A": {"Cu": [2.42, 2.54, 2.56, 2.56, 2.56, 2.58, 2.62, 2.66, 2.73, 2.94]}, "next_atom_beyond_those_A": 3.2, "Voronoi_volume_A3": 14.1, "Bader_charge_e": 0.02}, "top_over_the_lowest_form_eV": {"r²SCAN": 0.75}}, {"hop": 6, "between_forms": ["E", "C"], "atoms_that_move_A": [["Cu", 1.81], ["Cu", 1.62], ["Ge", 1.23]], "Ge_at_the_top": {"height_A": 1.18, "neighbours_A": {"Cu": [2.33, 2.41, 2.42, 2.48, 2.52, 2.57, 2.77, 2.85, 2.9]}, "next_atom_beyond_those_A": 3.04, "Voronoi_volume_A3": 13.6, "Bader_charge_e": 0.04}, "top_over_its_two_ends_eV": {"r²SCAN": [0.14, 0.67]}, "top_over_the_lowest_form_eV": {"r²SCAN": 0.77}}], "lowest_route_along_[001]": {"hops_in_a_repeat": 3, "repeat_A": {"[001]": 3.58, "[1-30]": 0.0}, "highest_hop": 2, "migration_barrier_eV": {"r²SCAN": 0.51, "PBEsol": 0.48, "RPBE": 0.41}}, "lowest_route_along_[1-30]": {"hops_in_a_repeat": 9, "repeat_A": {"[001]": 0.0, "[1-30]": 5.65}, "highest_hop": 6, "migration_barrier_eV": {"r²SCAN": 0.77, "PBEsol": 0.76, "RPBE": 0.65}}}], "result": {"in the perfect crystal": {"carried_in_r²SCAN_by": "Ge in place of Cu, with one Cu vacancy", "activation_energy_eV": {"r²SCAN": 1.75, "PBEsol": 1.88, "RPBE": 1.52}}, "along [001]": {"carried_in_r²SCAN_by": "Ge as an interstitial, or on a site beside an interstitial Cu atom", "activation_energy_eV": {"r²SCAN": 0.83, "PBEsol": 0.81, "RPBE": 0.7}}, "along [1-30]": {"carried_in_r²SCAN_by": "Ge as an interstitial, or on a site beside an interstitial Cu atom", "activation_energy_eV": {"r²SCAN": 1.09, "PBEsol": 1.08, "RPBE": 0.94}}, "segregation_energy_eV_negative_if_bound": {"r²SCAN": -0.39, "PBEsol": -0.38, "RPBE": -0.32}, "easiest_top_over_the_lowest_state_in_the_perfect_crystal_eV": {"r²SCAN": 0.44, "PBEsol": 0.43, "RPBE": 0.37}, "easiest_direction_less_the_perfect_crystal_eV": {"r²SCAN": -0.92, "PBEsol": -1.07, "RPBE": -0.82}, "agreement": "The methods agree on the sign. In r²SCAN, PBEsol and RPBE the activation energy is lower along the boundary. They span 0.25 eV, or 23% of the largest.", "with_the_segregation_energy_counted": {"about": "That difference plus the segregation energy is the change in the activation energy of the flux of Ge, while it's dilute and in equilibrium with the perfect crystal. A strongly bound one soon fills its sites, and then gains less.", "easiest_direction_less_the_perfect_crystal_eV": {"r²SCAN": -1.31, "PBEsol": -1.45, "RPBE": -1.14}, "agreement": "The methods agree on the sign. In r²SCAN, PBEsol and RPBE that flux has a lower activation energy along the boundary. They span 0.31 eV, or 21% of the largest."}, "second_code": "On the same structures and the relaxations' k-points, r²SCAN gives the easiest route a migration barrier of 0.51 eV in our DFT code and 0.51 eV in VASP, 0% apart.", "log10_rates": {"about": "The common logarithm of (kT/h) exp(−E/kT), per second, with that activation energy as E. The prefactor is assumed, and entropies and correlation are left out, so it may be off by a few powers of ten.", "at_100_C": {"easiest direction": {"r²SCAN": 1.7, "PBEsol": 2.0, "RPBE": 3.4, "spread": 1.7}, "perfect crystal": {"r²SCAN": -10.7, "PBEsol": -12.5, "RPBE": -7.6, "spread": 4.9}}, "at_400_C": {"easiest direction": {"r²SCAN": 6.9, "PBEsol": 7.1, "RPBE": 7.9, "spread": 1.0}, "perfect crystal": {"r²SCAN": 0.0, "PBEsol": -0.9, "RPBE": 1.8, "spread": 2.7}}}}, "structures": {"of": "Ge as an interstitial, or on a site beside an interstitial Cu atom, at the boundary, relaxed in r²SCAN", "cell_A": [[7.1513, 5.6536, 0.0], [-7.1513, 5.6536, 0.0], [0.0, 0.0, 23.2678]], "boundary_at_z_A": 11.63, "symbols": "Cu Cu Cu Cu Cu Cu Cu Cu Cu Cu Cu Cu Cu Cu Cu Cu Cu Cu Cu Cu Cu Cu Cu Cu Cu Cu Cu Cu Cu Cu Cu Cu Cu Cu Cu Cu Cu Cu Cu Cu Cu Cu Cu Cu Cu Cu Cu Cu Cu Cu Cu Cu Cu Cu Cu Cu Cu Cu Cu Cu Cu Cu Cu Cu Cu Cu Cu Cu Cu Cu Cu Cu Cu Cu Cu Cu Cu Cu Cu Cu Cu Cu Cu Cu Cu Cu Cu Cu Cu Cu Cu Cu Cu Cu Cu Cu Cu Cu Cu Cu Cu Cu Cu Cu Cu Cu Cu Cu Cu Cu Cu Cu Cu Cu Cu Cu Cu Cu Cu Cu Cu Cu Cu Cu Cu Cu Cu Cu Cu Cu Cu Cu Cu Cu Cu Cu Cu Cu Cu Cu Cu Cu Cu Cu Cu Cu Cu Cu Cu Cu Cu Cu Cu Cu Cu Cu Cu Cu Cu Cu Ge", "lowest_form_A": [[-0.89, 10.37, 0.0], [-2.68, 6.55, 0.0], [-2.68, 8.78, 1.15], [-0.89, 7.06, 1.56], [-0.89, 7.06, 21.7], [-2.68, 8.78, 22.12], [2.68, 4.71, 0.0], [0.89, 0.9, 0.0], [0.89, 3.13, 1.15], [2.68, 1.4, 1.56], [2.68, 1.4, 21.7], [0.89, 3.13, 22.12], [2.68, 10.37, 0.0], [0.89, 6.55, 0.0], [0.89, 8.78, 1.15], [2.68, 7.06, 1.56], [2.68, 7.06, 21.7], [0.89, 8.78, 22.12], [6.26, 10.37, 0.0], [4.47, 6.55, 0.0], [4.47, 8.78, 1.15], [6.26, 7.06, 1.56], [6.26, 7.06, 21.7], [4.47, 8.78, 22.12], [-2.68, 11.01, 2.09], [-0.89, 9.35, 2.69], [-2.68, 7.61, 3.27], [-0.88, 5.93, 3.81], [-2.68, 9.89, 4.37], [-0.89, 8.2, 4.94], [-2.68, 6.5, 5.48], [-0.9, 10.46, 6.08], [-2.68, 8.75, 6.64], [-0.9, 7.05, 7.17], [-2.68, 11.03, 7.81], [-0.91, 9.34, 8.32], [-2.69, 7.56, 8.93], [-0.84, 5.92, 9.47], [-2.7, 9.85, 10.08], [-2.72, 6.6, 11.71], [-0.83, 10.34, 11.64], [-0.85, 8.14, 12.81], [-2.68, 9.84, 13.21], [-0.86, 5.94, 13.79], [-2.68, 7.57, 14.35], [-0.9, 9.32, 14.95], [-2.68, 11.02, 15.46], [-0.9, 7.05, 16.08], [-2.68, 8.75, 16.63], [-0.9, 10.45, 17.19], [-2.68, 6.5, 17.78], [-0.89, 8.19, 18.32], [-2.68, 9.89, 18.9], [-0.89, 5.93, 19.46], [-2.68, 7.61, 20.0], [-0.89, 9.35, 20.58], [-2.68, 11.01, 21.18], [0.9, 5.36, 2.09], [2.68, 3.7, 2.69], [0.89, 1.95, 3.28], [2.68, 0.28, 3.81], [0.9, 4.24, 4.37], [2.69, 2.54, 4.94], [0.88, 0.84, 5.52], [2.7, 4.8, 6.07], [0.91, 3.1, 6.61], [2.7, 1.4, 7.19], [0.92, 5.35, 7.75], [2.71, 3.67, 8.32], [0.93, 1.94, 8.81], [2.64, 0.29, 9.5], [0.91, 4.26, 10.02], [2.62, 2.48, 10.48], [0.96, 0.84, 11.68], [2.63, 4.66, 11.64], [2.65, 2.49, 12.8], [0.89, 4.25, 13.25], [2.66, 0.29, 13.78], [0.93, 1.93, 14.44], [2.7, 3.67, 14.95], [0.91, 5.35, 15.51], [2.7, 1.39, 16.08], [0.9, 3.1, 16.65], [2.7, 4.8, 17.2], [0.89, 0.83, 17.75], [2.68, 2.54, 18.32], [0.9, 4.24, 18.9], [2.68, 0.28, 19.46], [0.89, 1.95, 19.99], [2.68, 3.7, 20.58], [0.9, 5.36, 21.18], [0.89, 11.01, 2.09], [2.68, 9.35, 2.7], [0.9, 7.61, 3.28], [2.69, 5.93, 3.81], [0.89, 9.89, 4.37], [2.69, 8.19, 4.96], [0.91, 6.49, 5.52], [2.68, 10.45, 6.05], [0.89, 8.76, 6.62], [2.71, 7.06, 7.24], [0.88, 11.01, 7.76], [2.67, 9.34, 8.3], [0.88, 7.59, 8.82], [2.69, 5.92, 9.53], [0.9, 9.93, 10.02], [4.48, 8.56, 11.62], [0.87, 6.48, 11.69], [2.73, 10.37, 11.64], [2.52, 8.13, 12.83], [0.91, 9.91, 13.26], [2.68, 5.91, 13.75], [0.88, 7.59, 14.44], [2.67, 9.34, 14.97], [0.89, 11.01, 15.51], [2.71, 7.05, 16.03], [0.89, 8.75, 16.65], [2.68, 10.45, 17.22], [0.91, 6.49, 17.75], [2.69, 8.18, 18.31], [0.89, 9.89, 18.9], [2.68, 5.93, 19.45], [0.9, 7.61, 19.99], [2.68, 9.35, 20.57], [0.9, 11.01, 21.18], [4.47, 11.01, 2.1], [6.26, 9.35, 2.7], [4.47, 7.6, 3.28], [6.26, 5.93, 3.82], [4.47, 9.89, 4.38], [6.25, 8.18, 4.96], [4.47, 6.49, 5.52], [6.27, 10.45, 6.06], [4.47, 8.75, 6.66], [6.24, 7.06, 7.24], [4.47, 11.04, 7.7], [6.28, 9.34, 8.3], [4.48, 7.63, 9.02], [6.26, 5.93, 9.52], [4.47, 10.05, 9.88], [6.48, 8.13, 10.46], [4.46, 6.25, 11.67], [6.22, 10.36, 11.64], [6.44, 8.11, 12.82], [4.47, 10.03, 13.39], [6.26, 5.9, 13.75], [4.48, 7.62, 14.26], [6.27, 9.33, 14.97], [4.47, 11.04, 15.56], [6.24, 7.05, 16.03], [4.47, 8.74, 16.61], [6.27, 10.45, 17.21], [4.47, 6.48, 17.74], [6.25, 8.18, 18.31], [4.47, 9.89, 18.89], [6.26, 5.93, 19.45], [4.47, 7.6, 19.98], [6.26, 9.35, 20.57], [4.47, 11.01, 21.17], [2.5, 8.13, 10.46], [-0.85, 8.12, 10.49]], "top_of_the_easiest_route_A": [[-0.89, 10.37, 0.0], [-2.68, 6.55, 0.0], [-2.68, 8.78, 1.15], [-0.89, 7.06, 1.56], [-0.89, 7.06, 21.7], [-2.68, 8.78, 22.12], [2.68, 4.71, 0.0], [0.89, 0.9, 0.0], [0.89, 3.13, 1.15], [2.68, 1.4, 1.56], [2.68, 1.4, 21.7], [0.89, 3.13, 22.12], [2.68, 10.37, 0.0], [0.89, 6.55, 0.0], [0.89, 8.78, 1.15], [2.68, 7.06, 1.56], [2.68, 7.06, 21.7], [0.89, 8.78, 22.12], [6.26, 10.37, 0.0], [4.47, 6.55, 0.0], [4.47, 8.78, 1.15], [6.26, 7.06, 1.56], [6.26, 7.06, 21.7], [4.47, 8.78, 22.12], [-2.69, 11.0, 2.08], [-0.89, 9.33, 2.69], [-2.68, 7.57, 3.28], [-0.89, 5.89, 3.82], [-2.68, 9.84, 4.35], [-0.89, 8.13, 4.94], [-2.68, 6.42, 5.51], [-0.89, 10.39, 6.03], [-2.69, 8.68, 6.6], [-0.89, 6.95, 7.17], [-2.67, 10.93, 7.74], [-0.89, 9.26, 8.23], [-2.72, 7.46, 8.81], [-0.89, 5.71, 9.41], [-2.6, 9.82, 10.0], [-2.79, 6.24, 11.38], [-0.89, 10.57, 11.72], [-2.15, 8.4, 12.14], [-2.74, 10.24, 13.39], [-0.89, 6.2, 13.54], [-2.66, 7.77, 14.41], [-0.89, 9.44, 14.88], [-2.7, 11.14, 15.58], [-0.89, 7.15, 16.03], [-2.68, 8.85, 16.63], [-0.89, 10.53, 17.19], [-2.66, 6.55, 17.73], [-0.89, 8.25, 18.31], [-2.68, 9.94, 18.89], [-0.89, 5.97, 19.44], [-2.68, 7.64, 19.98], [-0.89, 9.38, 20.58], [-2.68, 11.02, 21.17], [0.89, 5.34, 2.09], [2.68, 3.67, 2.69], [0.89, 1.92, 3.27], [2.69, 0.24, 3.81], [0.89, 4.18, 4.37], [2.68, 2.48, 4.93], [0.89, 0.77, 5.5], [2.69, 4.72, 6.05], [0.9, 3.0, 6.63], [2.67, 1.3, 7.18], [0.92, 5.22, 7.76], [2.71, 3.57, 8.31], [0.94, 1.85, 8.92], [2.65, 0.16, 9.48], [0.96, 4.07, 10.06], [2.77, 2.4, 10.5], [0.94, 0.99, 11.62], [2.82, 4.66, 11.62], [2.66, 2.59, 12.84], [0.88, 4.3, 13.17], [2.83, 0.4, 13.71], [0.91, 2.01, 14.36], [2.64, 3.81, 14.96], [0.84, 5.47, 15.44], [2.71, 1.49, 16.04], [0.89, 3.18, 16.62], [2.65, 4.88, 17.2], [0.91, 0.92, 17.77], [2.69, 2.6, 18.31], [0.89, 4.28, 18.89], [2.7, 0.32, 19.45], [0.9, 1.99, 19.99], [2.68, 3.72, 20.57], [0.89, 5.37, 21.17], [0.9, 11.0, 2.08], [2.69, 9.32, 2.69], [0.89, 7.57, 3.28], [2.68, 5.89, 3.81], [0.9, 9.84, 4.35], [2.69, 8.13, 4.93], [0.9, 6.42, 5.51], [2.68, 10.37, 6.05], [0.9, 8.68, 6.59], [2.7, 6.96, 7.18], [0.89, 10.93, 7.75], [2.66, 9.22, 8.31], [0.94, 7.46, 8.81], [2.72, 5.81, 9.48], [0.81, 9.81, 10.01], [2.59, 8.06, 10.5], [1.01, 6.24, 11.39], [2.55, 10.32, 11.62], [2.7, 8.25, 12.83], [0.96, 10.25, 13.39], [2.54, 6.05, 13.71], [0.88, 7.77, 14.42], [2.72, 9.46, 14.96], [0.92, 11.14, 15.58], [2.66, 7.14, 16.04], [0.89, 8.85, 16.64], [2.72, 10.53, 17.2], [0.88, 6.55, 17.73], [2.68, 8.25, 18.31], [0.9, 9.95, 18.89], [2.67, 5.97, 19.45], [0.89, 7.64, 19.98], [2.68, 9.37, 20.57], [0.9, 11.02, 21.17], [4.47, 11.0, 2.09], [6.26, 9.32, 2.7], [4.47, 7.57, 3.27], [6.26, 5.89, 3.79], [4.47, 9.84, 4.37], [6.26, 8.13, 4.95], [4.48, 6.42, 5.49], [6.26, 10.36, 6.07], [4.46, 8.66, 6.63], [6.26, 6.96, 7.2], [4.45, 10.88, 7.76], [6.26, 9.19, 8.3], [4.43, 7.5, 8.92], [6.26, 5.88, 9.47], [4.41, 9.73, 10.06], [6.26, 8.06, 10.47], [4.42, 6.65, 11.62], [6.26, 10.3, 11.58], [6.26, 8.17, 12.78], [4.5, 9.95, 13.17], [6.26, 6.07, 13.87], [4.46, 7.66, 14.36], [6.26, 9.43, 14.89], [4.54, 11.12, 15.44], [6.26, 7.16, 16.09], [4.48, 8.84, 16.62], [6.26, 10.52, 17.18], [4.46, 6.57, 17.77], [6.26, 8.25, 18.33], [4.48, 9.94, 18.89], [6.26, 5.97, 19.45], [4.46, 7.64, 19.99], [6.26, 9.38, 20.58], [4.47, 11.02, 21.17], [0.35, 8.39, 12.16], [-0.89, 7.91, 10.27]]}, "run_times": ["search for forms and paths on the learned potential PET-MAD, 20 runs (107 to 161 atoms): 2 to 4,764 s each on 8 vCPUs (AMD EPYC, Intel Xeon).", "search for forms and paths on the learned potential PET-MAD, 3 runs (159 to 161 atoms): 35 to 3,708 s each on 16 vCPUs (AMD EPYC, Intel Xeon).", "r²SCAN relaxations of forms, paths and saddles in our DFT code, 16 runs (160 to 161 atoms): 116 to 1,624 s each on 16 vCPUs (AMD EPYC, Intel Xeon).", "r²SCAN single point, with a search for lower electronic states, in our DFT code, 22 runs (107 to 161 atoms): 30 to 63 s each on one H200.", "PBEsol stresses of the perfect crystal, for its lattice, in our DFT code (1 atoms): 4 s on 16 vCPUs (AMD EPYC).", "PBEsol single point, with a search for lower electronic states, in our DFT code, 9 runs (159 to 161 atoms): 22 to 24 s each on one H200.", "RPBE stresses of the perfect crystal, for its lattice, in our DFT code (1 atoms): 5 s on 16 vCPUs (AMD EPYC).", "RPBE single point, with a search for lower electronic states, in our DFT code, 9 runs (159 to 161 atoms): 24 to 35 s each on one H200.", "r²SCAN relaxations of forms, paths and saddles in our DFT code, 30 runs (107 to 159 atoms): 124 to 1,245 s each on 8 vCPUs (AMD EPYC, Intel Xeon).", "r²SCAN relaxations of forms, paths and saddles in our DFT code, 12 runs (161 atoms): 13 to 27 s each on one H100.", "force constants on the learned potential PET-MAD, from which DFT's optimiser starts, 11 runs (161 atoms): 42 to 72 s each on 8 vCPUs (AMD EPYC, Intel Xeon).", "r²SCAN single point, with a search for lower electronic states, in our DFT code, 6 runs (107 to 161 atoms): 33 to 63 s each on one H100.", "PBEsol single point, with a search for lower electronic states, in our DFT code, 2 runs (161 atoms): 26 to 27 s each on one H100.", "RPBE single point, with a search for lower electronic states, in our DFT code, 2 runs (161 atoms): 32 to 57 s each on one H100.", "r²SCAN single point, with a search for lower electronic states, in our DFT code, 2 runs (108 to 160 atoms): 371 to 796 s each on 16 vCPUs (AMD EPYC).", "PBEsol single point, with a search for lower electronic states, in our DFT code (160 atoms): 453 s on 16 vCPUs (AMD EPYC).", "RPBE single point, with a search for lower electronic states, in our DFT code (160 atoms): 482 s on 16 vCPUs (AMD EPYC).", "PBEsol single point, with a search for lower electronic states, in our DFT code, 4 runs (107 to 108 atoms): 311 to 352 s each on 8 vCPUs (AMD EPYC).", "RPBE single point, with a search for lower electronic states, in our DFT code, 4 runs (107 to 108 atoms): 339 to 381 s each on 8 vCPUs (AMD EPYC)."]}